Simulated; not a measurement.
{"series": "Selective deposition: each precursor on a layer of IiPr [1,3-diisopropylimidazol-2-ylidene] on bare W(110)", "what_changes": "the precursor", "about": "These values are gathered from the members' own records, and the series may have further members that aren't given here. A pair of members is compared in the methods that have both. The methods disagree on it if two put it in opposite orders, each by more than any stated margin, and it's otherwise too close to tell if one is within that margin. Signs are counted likewise. A percentage is null where the mean size is within the margin. Agreement between methods doesn't show that they're right.", "quantities": [{"quantity": "the whole precursor's adsorption energy on the full layer, in eV", "methods_and_checks": ["Plane-wave PAW DFT on slabs in the DFT code. Learned potentials proposed the structures, r²SCAN+rVV10 converged them, and any other method is a single point on those. Energies have no zero-point terms. Each member has the fastest of its searched reactions, by transition-state theory at 250 °C and 10 Pa, so the sort can change along the series. A product can fall back until its by-product leaves, or until a further step uses it up, which is assumed to take a second. An H atom that splits off an arriving molecule on a metal is assumed not to return. The layer is one packing in a small periodic cell, on an ideal slab, and a missing molecule repeats in every cell. A real layer has a range of gaps, and boundaries and dirt, and can spread aside to make room. A co-reactant can also change it, as by hydrolysing a silane's remaining ligands. So these numbers don't say whether a real film grows. No barrier in a layer has been checked against a measurement. Forty cases on layers were searched again, from another seed and with twice the effort. In r²SCAN+rVV10, 76 bound states moved by 0.06 eV on average (5% of the binding), and three were lower by 0.2 to 0.9 eV. 126 reactions' tops moved by 0.15 eV (13% of their mean distance from the gas's level): 12 were lower by 0.2 to 1.3 eV, and 14 higher by 0.2 to 1.0. So the fastest rate at 250 °C moved over a hundredfold on 17 of 75 faces. Both searches share their potentials and their rules for sites, and can miss the same path. These are calculated steps on ideal slabs, and no forecast of whether or where a film grows, even where the methods agree. A rule that we built on such steps called 22 of 50 published cases of selective deposition rightly (44%), where always saying “no selectivity” gets 25."], "members": [{"member": "Hf(NMe₂)₄ [tetrakis(dimethylamido)hafnium]", "r²SCAN+rVV10": -1.11, "rev-vdW-DF2": -0.93, "optB88-vdW": -1.25}, {"member": "HfCl₄ [hafnium tetrachloride]", "r²SCAN+rVV10": -2.37, "rev-vdW-DF2": -2.07, "optB88-vdW": -2.15}, {"member": "MoCl₅ [molybdenum pentachloride]", "r²SCAN+rVV10": -6.12, "rev-vdW-DF2": -5.68, "optB88-vdW": -5.67}], "agreement": {"margin": 0.1, "all methods": {"on_each_member's_sign": {"agree": 3, "disagree": 0}, "on_each_pair's_order": {"agree": 3, "disagree": 0}}, "rev-vdW-DF2 against r²SCAN+rVV10": {"on_each_member's_sign": {"agree": 3, "disagree": 0}, "on_each_pair's_order": {"agree": 3, "disagree": 0}, "mean_difference": 0.307, "mean_absolute_difference_as_percent_of_the_mean_size": 9.6, "mean_absolute_difference_in_changes_between_members_as_percent_of_their_mean_size": 5.2}, "optB88-vdW against r²SCAN+rVV10": {"on_each_member's_sign": {"agree": 3, "disagree": 0}, "on_each_pair's_order": {"agree": 3, "disagree": 0}, "mean_difference": 0.177, "mean_absolute_difference_as_percent_of_the_mean_size": 8.4, "mean_absolute_difference_in_changes_between_members_as_percent_of_their_mean_size": 11.8}}}, {"quantity": "the energy of the fastest reaction's top on the full layer, from the reactants, in eV", "methods_and_checks": ["Plane-wave PAW DFT on slabs in the DFT code. Learned potentials proposed the structures, r²SCAN+rVV10 converged them, and any other method is a single point on those. Energies have no zero-point terms. Each member has the fastest of its searched reactions, by transition-state theory at 250 °C and 10 Pa, so the sort can change along the series. A product can fall back until its by-product leaves, or until a further step uses it up, which is assumed to take a second. An H atom that splits off an arriving molecule on a metal is assumed not to return. The layer is one packing in a small periodic cell, on an ideal slab, and a missing molecule repeats in every cell. A real layer has a range of gaps, and boundaries and dirt, and can spread aside to make room. A co-reactant can also change it, as by hydrolysing a silane's remaining ligands. So these numbers don't say whether a real film grows. No barrier in a layer has been checked against a measurement. Forty cases on layers were searched again, from another seed and with twice the effort. In r²SCAN+rVV10, 76 bound states moved by 0.06 eV on average (5% of the binding), and three were lower by 0.2 to 0.9 eV. 126 reactions' tops moved by 0.15 eV (13% of their mean distance from the gas's level): 12 were lower by 0.2 to 1.3 eV, and 14 higher by 0.2 to 1.0. So the fastest rate at 250 °C moved over a hundredfold on 17 of 75 faces. Both searches share their potentials and their rules for sites, and can miss the same path. These are calculated steps on ideal slabs, and no forecast of whether or where a film grows, even where the methods agree. A rule that we built on such steps called 22 of 50 published cases of selective deposition rightly (44%), where always saying “no selectivity” gets 25."], "members": [{"member": "Hf(NMe₂)₄ [tetrakis(dimethylamido)hafnium]", "note": "Hf(NMe₂)₄ → C₈H₂₃HfN₄* + H*, by C–H scission.", "r²SCAN+rVV10": -0.46, "rev-vdW-DF2": -0.26, "optB88-vdW": -0.52}, {"member": "HfCl₄ [hafnium tetrachloride]", "note": "HfCl₄ → HfCl₃* + Cl*.", "r²SCAN+rVV10": -2.34, "rev-vdW-DF2": -2.04, "optB88-vdW": -2.12}, {"member": "MoCl₅ [molybdenum pentachloride]", "note": "MoCl₅ → MoCl₄* + Cl*, where the product has changes beyond this equation (1 more Cl parted from the Mo). Somewhere on its path inhibitors have moved across the face, with no barrier calculated for that. Somewhere on its path other bonds changed too, or an inhibitor was pushed up.", "r²SCAN+rVV10": -6.02, "rev-vdW-DF2": -5.57, "optB88-vdW": -5.57}], "agreement": {"margin": 0.1, "all methods": {"on_each_member's_sign": {"agree": 3, "disagree": 0}, "on_each_pair's_order": {"agree": 3, "disagree": 0}}, "rev-vdW-DF2 against r²SCAN+rVV10": {"on_each_member's_sign": {"agree": 3, "disagree": 0}, "on_each_pair's_order": {"agree": 3, "disagree": 0}, "mean_difference": 0.317, "mean_absolute_difference_as_percent_of_the_mean_size": 10.8, "mean_absolute_difference_in_changes_between_members_as_percent_of_their_mean_size": 4.5}, "optB88-vdW against r²SCAN+rVV10": {"on_each_member's_sign": {"agree": 3, "disagree": 0}, "on_each_pair's_order": {"agree": 3, "disagree": 0}, "mean_difference": 0.203, "mean_absolute_difference_as_percent_of_the_mean_size": 8.3, "mean_absolute_difference_in_changes_between_members_as_percent_of_their_mean_size": 9.2}}}, {"quantity": "the whole precursor's adsorption energy on the layer with one molecule missing, in eV", "methods_and_checks": ["Plane-wave PAW DFT on slabs in the DFT code. Learned potentials proposed the structures, r²SCAN+rVV10 converged them, and any other method is a single point on those. Energies have no zero-point terms. Each member has the fastest of its searched reactions, by transition-state theory at 250 °C and 10 Pa, so the sort can change along the series. A product can fall back until its by-product leaves, or until a further step uses it up, which is assumed to take a second. An H atom that splits off an arriving molecule on a metal is assumed not to return. The layer is one packing in a small periodic cell, on an ideal slab, and a missing molecule repeats in every cell. A real layer has a range of gaps, and boundaries and dirt, and can spread aside to make room. A co-reactant can also change it, as by hydrolysing a silane's remaining ligands. So these numbers don't say whether a real film grows. No barrier in a layer has been checked against a measurement. Forty cases on layers were searched again, from another seed and with twice the effort. In r²SCAN+rVV10, 76 bound states moved by 0.06 eV on average (5% of the binding), and three were lower by 0.2 to 0.9 eV. 126 reactions' tops moved by 0.15 eV (13% of their mean distance from the gas's level): 12 were lower by 0.2 to 1.3 eV, and 14 higher by 0.2 to 1.0. So the fastest rate at 250 °C moved over a hundredfold on 17 of 75 faces. Both searches share their potentials and their rules for sites, and can miss the same path. These are calculated steps on ideal slabs, and no forecast of whether or where a film grows, even where the methods agree. A rule that we built on such steps called 22 of 50 published cases of selective deposition rightly (44%), where always saying “no selectivity” gets 25."], "members": [{"member": "Hf(NMe₂)₄ [tetrakis(dimethylamido)hafnium]", "r²SCAN+rVV10": -2.89, "rev-vdW-DF2": -2.37, "optB88-vdW": -2.48}, {"member": "HfCl₄ [hafnium tetrachloride]", "r²SCAN+rVV10": -3.27, "rev-vdW-DF2": -2.89, "optB88-vdW": -2.94}, {"member": "MoCl₅ [molybdenum pentachloride]", "note": "No sound bound state of the whole precursor was found, but a pose reacted as DFT relaxed it."}], "agreement": {"margin": 0.1, "all methods": {"on_each_member's_sign": {"agree": 2, "disagree": 0}, "on_each_pair's_order": {"agree": 1, "disagree": 0}}, "rev-vdW-DF2 against r²SCAN+rVV10": {"on_each_member's_sign": {"agree": 2, "disagree": 0}, "on_each_pair's_order": {"agree": 1, "disagree": 0}, "mean_difference": 0.45, "mean_absolute_difference_as_percent_of_the_mean_size": 14.6, "mean_absolute_difference_in_changes_between_members_as_percent_of_their_mean_size": 36.8}, "optB88-vdW against r²SCAN+rVV10": {"on_each_member's_sign": {"agree": 2, "disagree": 0}, "on_each_pair's_order": {"agree": 1, "disagree": 0}, "mean_difference": 0.37, "mean_absolute_difference_as_percent_of_the_mean_size": 12.0, "mean_absolute_difference_in_changes_between_members_as_percent_of_their_mean_size": 21.1}}}, {"quantity": "the energy of the fastest reaction's top on the layer with one molecule missing, from the reactants, in eV", "methods_and_checks": ["Plane-wave PAW DFT on slabs in the DFT code. Learned potentials proposed the structures, r²SCAN+rVV10 converged them, and any other method is a single point on those. Energies have no zero-point terms. Each member has the fastest of its searched reactions, by transition-state theory at 250 °C and 10 Pa, so the sort can change along the series. A product can fall back until its by-product leaves, or until a further step uses it up, which is assumed to take a second. An H atom that splits off an arriving molecule on a metal is assumed not to return. The layer is one packing in a small periodic cell, on an ideal slab, and a missing molecule repeats in every cell. A real layer has a range of gaps, and boundaries and dirt, and can spread aside to make room. A co-reactant can also change it, as by hydrolysing a silane's remaining ligands. So these numbers don't say whether a real film grows. No barrier in a layer has been checked against a measurement. Forty cases on layers were searched again, from another seed and with twice the effort. In r²SCAN+rVV10, 76 bound states moved by 0.06 eV on average (5% of the binding), and three were lower by 0.2 to 0.9 eV. 126 reactions' tops moved by 0.15 eV (13% of their mean distance from the gas's level): 12 were lower by 0.2 to 1.3 eV, and 14 higher by 0.2 to 1.0. So the fastest rate at 250 °C moved over a hundredfold on 17 of 75 faces. Both searches share their potentials and their rules for sites, and can miss the same path. These are calculated steps on ideal slabs, and no forecast of whether or where a film grows, even where the methods agree. A rule that we built on such steps called 22 of 50 published cases of selective deposition rightly (44%), where always saying “no selectivity” gets 25."], "members": [{"member": "Hf(NMe₂)₄ [tetrakis(dimethylamido)hafnium]", "note": "Hf(NMe₂)₄ → C₈H₂₃HfN₄* + H*, by C–H scission.", "r²SCAN+rVV10": -2.54, "rev-vdW-DF2": -2.03, "optB88-vdW": -2.07}, {"member": "HfCl₄ [hafnium tetrachloride]", "note": "HfCl₄ → its products* (Hf–Cl parted). It's taken to have no barrier, which DFT didn't test."}, {"member": "MoCl₅ [molybdenum pentachloride]", "note": "MoCl₅ → MoCl₄* + Cl*. Its top is a constrained structure, and no saddle.", "r²SCAN+rVV10": -6.86, "rev-vdW-DF2": -6.28, "optB88-vdW": -6.18}], "agreement": {"margin": 0.1, "all methods": {"on_each_member's_sign": {"agree": 2, "disagree": 0}, "on_each_pair's_order": {"agree": 1, "disagree": 0}}, "rev-vdW-DF2 against r²SCAN+rVV10": {"on_each_member's_sign": {"agree": 2, "disagree": 0}, "on_each_pair's_order": {"agree": 1, "disagree": 0}, "mean_difference": 0.545, "mean_absolute_difference_as_percent_of_the_mean_size": 11.6, "mean_absolute_difference_in_changes_between_members_as_percent_of_their_mean_size": 1.6}, "optB88-vdW against r²SCAN+rVV10": {"on_each_member's_sign": {"agree": 2, "disagree": 0}, "on_each_pair's_order": {"agree": 1, "disagree": 0}, "mean_difference": 0.575, "mean_absolute_difference_as_percent_of_the_mean_size": 12.2, "mean_absolute_difference_in_changes_between_members_as_percent_of_their_mean_size": 4.9}}}]}